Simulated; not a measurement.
{"property": "binding of a point defect to a dislocation", "host": "Rh", "host_structure": "fcc", "dislocation": "1/2⟨110⟩ edge dislocation", "burgers_vector": "1/2⟨110⟩, 2.67 Å long", "line": "⟨112⟩", "glide_plane": "{111}", "defect": "Y in place of Rh", "series": ["Substitutes for Rh, and its vacancy, at the 1/2⟨110⟩ edge dislocation in Rh, by defect", "Y in place of Rh at the dislocations of Rh, by dislocation", "Substitutional Y at the 1/2⟨110⟩ edge dislocation in fcc elements, by host"], "definition": "The defect's energy in the perfect crystal less that at its best place found at the core, each over the same cell without it, so that a positive value means attraction. The defect is defined by the atoms added and removed, and may take any shape.", "cell": "A periodic cell of 744 atoms, 9.3 Å long along the line, has two straight dislocations of opposite sign. Each lies 24 Å from the nearest other, and the cell was strained to cancel its mean normal stresses across the line, which leaves shear stresses of up to 1.4 GPa. Like dislocations repeat every 42 Å on a glide plane, which makes a split or spread core narrower than a lone one. One dislocation takes the defect.", "method": "Plane-wave PAW DFT in our DFT code, at 0 K, with no vibrations or spin–orbit coupling. Every run has a cutoff of 330 eV (the middle of its fade, and below the program's default for many elements), with our DFT code's larger frozen core for Rh, and Gaussian smearing of 0.25 eV. PBEsol relaxed the structures, at its own lattice. The values in r²SCAN and RPBE are single points on those, scaled to each one's own volume. Each supercell's energy follows our DFT code's search for lower electronic states, magnetic ones included. The reference is a perfect supercell of 288 atoms with the same length along the line. Forces are under 0.02 eV/Å, with the atoms over 11 Å across the line from the defect held, on a 1×1×2 k-mesh that is shifted by a quarter step. Half-shifted meshes of 2×2×7 and 3×3×7 in the two cells, run from the same moments with no new search, change PBEsol's binding by -0.06 eV, which is added to each method's value. They also decide between places within 0.08 eV.", "search": "At the core the learned potential PET-MAD made 47 relaxations, from unlike sites and from random leaps. DFT relaxed 5 structures: the lowest of those and some sites picked for their strain or bonding. The perfect crystal was searched likewise, with 1 in DFT.", "known_errors": "This kind of calculation narrowly missed its check against measurements. r²SCAN gave 9 of 13 bindings within a factor of 1.5 (median error 18%), while H in Al, N in Fe, O in Ta and Ag in Al were 36 to 70% too weak. Differences between like cases had 13 of 16 signs right, but a median error of 53%, where 50% was allowed. That covers only the hosts Al, Fe, Ni, Cu, Ag, Ta and W. In a test with embedded-atom potentials, this cell bound a vacancy 16% more strongly in Al and 26% more strongly in Cu than a cell over twice as wide. In 5 DFT repeats, a line at least half as long again changed the binding by 0.015 eV (3%) on average. In 11 random cases, a search twice as wide and from another seed changed none by over 0.03 eV (3%). On nine bindings in Al, Cu, Mo and W, eight of them in smaller cells, r²SCAN in VASP differed by 0.012 eV (2%) on average, and by at most 0.035 eV (9%). On 27 in Al, Nb and Ta it differed by 0.029 eV (4%) on average, and most for Fe, whose moments differed too: by 0.12 eV (14%) in Ta, and by 0.23 eV in Nb, where our DFT code found no binding. In 58 tests of r²SCAN, PBEsol and RPBE on small cells, these settings gave forces within 0.5% of those at 600 eV with the default cores.", "binding_energy_eV": {"PBEsol": 1.26, "r²SCAN": 1.23, "RPBE": 1.12}, "agreement": "All find attraction. They span 0.14 eV, or 12% of their mean size.", "by_place": {"about": "PBEsol's binding at each unlike place that it relaxed, on the relaxations' mesh, plus the finer meshes' change of the best place's binding. So the other rows can be 0.1 eV off.", "columns": ["x from the core's middle (Å)", "y", "the clean site's volume (% over the crystal's)", "nearest atoms", "binding (eV)"], "rows": [[-4.1, 1.3, 7.6, "13 Rh at 2.69–3.16 Å", 1.26], [-5.5, 1.4, 6.7, "13 Rh at 2.70–3.10 Å", 1.15], [18.4, -0.3, 0.0, "12 Rh at 2.73–2.76 Å", 0.01, "between the dislocations"], [-4.9, -0.7, -2.3, "13 Rh at 2.62–3.27 Å", -0.26], [-3.7, -3.1, -3.2, "12 Rh at 2.63–2.80 Å", -0.38]]}, "structures_in_PBEsol": {"about": "Of the main states. Atoms are given in Å from the guest, with z along the line, and at the core y normal to {111}. The crystal's nearest neighbours are 2.67 Å apart. A Löwdin charge depends on its basis, and suits only a comparison of the two places.", "clean_core": {"atoms_unlike_the_crystal's_by_common_neighbour_analysis_in_4.63_ang_of_line": {"hcp": 10, "other": 8}}, "at_the_core": {"ang_from_the_core's_middle": 4.3, "side": "away from the extra half-plane (stretched)", "clean_site's_Voronoi_volume_percent_over_the_crystal's": 7.6, "nearest_atoms": "13 Rh at 2.69–3.16 Å", "ang_off_its_site": 0.04, "host_atoms_that_moved_over_0.3_bonds": 0, "Lowdin_charge_e": -0.08, "moment_added_to_the_cell_muB": 0.0, "atoms": ["Y 0.00 0.00 0.00", "Rh 0.50 -2.34 -1.24", "Rh -1.48 2.24 0.57", "Rh -0.82 -2.32 1.23", "Rh -1.65 0.02 2.21", "Rh 1.58 2.16 0.67", "Rh 0.01 2.15 -1.77", "Rh 1.53 -0.03 -2.33", "Rh 1.61 -0.03 2.44", "Rh -1.60 0.05 -2.52", "Rh 3.00 -0.02 0.06", "Rh 1.74 -2.23 1.08", "Rh -3.02 0.12 -0.21", "Rh -2.04 -2.15 -1.09", "Rh 0.00 2.08 2.87", "Rh 2.89 2.09 -1.66", "Rh 3.02 -2.23 -1.27", "Rh -2.79 2.27 -1.76"]}, "in_the_perfect_crystal": {"nearest_atoms": "12 Rh at 2.74–2.75 Å", "ang_off_its_site": 0.0, "host_atoms_that_moved_over_0.3_bonds": 0, "Lowdin_charge_e": -0.18, "moment_added_to_the_cell_muB": 0.0, "atoms": ["Y 0.00 0.00 0.00", "Rh -1.37 0.00 -2.37", "Rh 1.37 0.00 2.37", "Rh 1.38 0.00 -2.37", "Rh -1.38 0.00 2.37", "Rh 0.00 2.24 -1.59", "Rh -1.37 -2.24 -0.79", "Rh 1.37 2.24 0.79", "Rh 0.00 -2.24 1.59", "Rh -1.37 2.24 0.79", "Rh 1.37 -2.24 -0.79", "Rh 2.75 0.00 0.00", "Rh -2.75 0.00 0.00", "Rh 0.00 -2.18 -3.07", "Rh 0.00 2.18 3.07", "Rh 2.67 -2.18 1.54", "Rh -2.67 2.18 -1.54", "Rh 2.67 2.18 -1.54", "Rh -2.67 -2.18 1.54"]}}, "run_times": ["PBEsol relaxation of the host alone in the dipole's cell, with a search for lower electronic states, in our DFT code (744 atoms): 226 s on one H200.", "a search of a defect's sites and shapes, with the learned potential PET-MAD, 2 runs (288 to 744 atoms): 129 to 300 s each on 16 vCPUs (AMD EPYC, Intel Xeon).", "PBEsol relaxation of the defect in the dipole's cell, with a search for lower electronic states, in our DFT code, 5 runs (744 atoms): 235 to 248 s each on one H100.", "PBEsol single point of the host alone in the dipole's cell, on a finer mesh, in our DFT code (744 atoms): 194 s on one H200.", "PBEsol single point of the defect in the dipole's cell, on a finer mesh, in our DFT code, which lacked memory, which ended unfinished: 6 s on 32 vCPUs (Intel Xeon).", "PBEsol single point of the host alone in the dipole's cell, on a finer mesh, in our DFT code (744 atoms): 136 s on one H100.", "PBEsol single point of the defect in the dipole's cell, on a finer mesh, in our DFT code (744 atoms): 272 s on one H100.", "r²SCAN single point of the defect in the dipole's cell, with a search for lower electronic states, in our DFT code (744 atoms): 412 s on one H100.", "r²SCAN single point of the host alone in the dipole's cell, with a search for lower electronic states, in our DFT code (744 atoms): 344 s on one H200.", "RPBE single point of the defect in the dipole's cell, with a search for lower electronic states, in our DFT code (744 atoms): 221 s on one H100.", "RPBE single point of the host alone in the dipole's cell, with a search for lower electronic states, in our DFT code (744 atoms): 210 s on one H200.", "PBEsol relaxation of the host alone in the perfect supercell, with a search for lower electronic states, in our DFT code (288 atoms): 783 s on 16 vCPUs (AMD EPYC).", "PBEsol relaxation of the defect in the perfect supercell, with a search for lower electronic states, in our DFT code (288 atoms): 34 s on one H100.", "PBEsol single point of the host alone in the perfect supercell, on a finer mesh, in our DFT code (288 atoms): 35 s on one H200.", "PBEsol single point of the defect in the perfect supercell, on a finer mesh, in our DFT code (288 atoms): 33 s on one H100.", "r²SCAN single point of the defect in the perfect supercell, with a search for lower electronic states, in our DFT code (288 atoms): 45 s on one H100.", "r²SCAN single point of the host alone in the perfect supercell, with a search for lower electronic states, in our DFT code (288 atoms): 1,391 s on 16 vCPUs (AMD EPYC).", "RPBE single point of the defect in the perfect supercell, with a search for lower electronic states, in our DFT code (288 atoms): 30 s on one H100.", "RPBE single point of the host alone in the perfect supercell, with a search for lower electronic states, in our DFT code (288 atoms): 789 s on 16 vCPUs (AMD EPYC)."]}